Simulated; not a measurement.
{"formula": "Nd(BF4)3", "space_group": "P6_3/m", "property": "effective masses", "method": {"name": "r²SCAN without spin–orbit coupling or phonons, as the bare bands' conductivity masses, averaged over each edge's carriers at 300 K", "program": "Our DFT code and BoltzTraP2 26.3.1"}, "notes": ["A carrier's mass is the harmonic mean over directions.", "The distance to the next band is the least at one k-point, among the states within 0.1 eV of the edge.", "Real 4f levels, which are left out, can lie within the gap, and then take the place of a band edge.", "Values are capped at 50 mₑ. A heavier mass is only rough, and the interpolation's noise can make it far too light.", "The remaining notes are on the crystal's structure and ground state.", "Nd is calculated as trivalent, with its 4f electrons held in the core, so their moment and levels are left out. Its PAW file is pslibrary's, regenerated with an added f projector that was set by agreement with VASP.", "The gap in r²SCAN is usually too narrow, but the 4f levels that are left out, above all Pr's and Tb's, can really lie inside a wide gap, and make the real one narrower still."], "caution": "Some of these results are doubtful; see the notes after them.", "structure": {"cell": {"a": 9.02, "c": 5.776}, "sites": [["Nd", "2c", "1/3", "2/3", 0.25], ["B", "6h", 0.3837, 0.0926, 0.25], ["F", "6h", 0.0282, 0.471, 0.25], ["F", "6h", 0.2139, 0.0166, 0.25], ["F", "12i", 0.1998, 0.741, 0.5523]], "relaxed_in": "r²SCAN", "starting_structure": "a guess, made by putting other elements into another crystal's structure, and relaxing or resizing it with learned potentials"}, "values": {"electron_mass_mₑ": 4.4, "electron_masses_by_direction_mₑ": {"in the ab plane": 7.3, "along c": 2.4}, "electron_density_of_states_mass_mₑ": 6.3, "effective_density_of_conduction_states_at_300_K_per_cm3": 3.9e+20, "conduction_bottom_at": "Γ", "distance_to_the_next_conduction_band_eV": 0.0, "hole_mass_mₑ": "over 50", "hole_masses_by_direction_mₑ": {"in the ab plane": "over 50", "along c": "over 50"}, "hole_density_of_states_mass_mₑ": "over 50", "valence_top_at": "L", "distance_to_the_next_valence_band_eV": 0.0}, "ground_state": {"method": "r²SCAN", "program": "our DFT code", "energy_above_hull_meV_per_atom": 0, "magnetic_order_without_4f_moments": "none"}, "notes_on_the_results": {"notes": ["Two bands meet at the conduction bottom, to within 5 meV.", "Holes, whose edge lies at L: 180 mₑ in the ab plane and 72 along c, with a harmonic mean of 120. Their density-of-states mass, with all bands and valleys, is 52 mₑ. Two bands meet at the edge, to within 5 meV."], "on_the_method": {"known_error": "We have no test on bands as narrow as its electrons' and holes', whose masses depend strongly on the functional, and whose real carriers often hop as small polarons."}}, "run_times": {"this_property": ["Our DFT code, r²SCAN single point with band energies, 4 runs (32 atoms, 36 k-points): from 5 s (bands at 20 k-points) to 26 s (bands at 106 k-points) on 16 vCPUs, summing to 69 s.", "BoltzTraP2, band interpolation and Boltzmann transport (32 atoms, 18 bands, 86 irreducible k-points): 4 s on 4 vCPUs (AMD EPYC).", "Together these used 19 vCPU-minutes."]}}